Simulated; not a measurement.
{"series": "Wet etching by F⁻ with NH₄⁺, with 3 further water molecules: M(OH)₃–M′H₃", "what_changes": "the elements M and M′", "about": "These values are gathered from the members' own records, and the series may have further members that aren't given here. A pair of members is compared in the methods that have both. The methods disagree on it if two put it in opposite orders, each by more than any stated margin, and it's otherwise too close to tell if one is within that margin. Signs are counted likewise. A percentage is null where the mean size is within the margin. Agreement between methods doesn't show that they're right.", "quantities": [{"quantity": "the free-energy barrier at 25 °C, in kJ/mol, as the largest rise from the separate reactants, their complex or an intermediate", "methods_and_checks": ["Each cluster is a free molecule, whose name gives the bond that breaks after a dash, or as atoms 1 and 2 of its SMILES, and one step's rate isn't a film's etch rate. The functionals' values are def2-TZVPD single points by PySCF 2.15.1, in SMD water unless another continuum is named, on B3LYP-D4's structures, which a learned potential proposed, and with B3LYP-D4's vibrations. Any CCSD(T) is Psi4 1.11's DLPNO, with MP2's correction to the basis limit and ωB97M-V's solvation. The separate reactants are the cluster alone, and the etchant with its waters, each at 1 mol/L but for water, which is pure. Every method's barrier is along the path whose top is the lowest found by ωB97M-V, though it may start from a minimum beside that path, and every method's highest free energy is on that same path, which needn't be the lowest by the other methods. These calculations missed their check against measurements. ωB97M-V's barriers are 13 kJ/mol (17%) off on average for molecules in water, and order 49 of 53 clearly different pairs rightly, but its differences are about as far off as the measured ones are large. Against films' etch rates it's 27 kJ/mol (30%) off for Si, Ge and their compounds, and 44 (54%) too low for metals' oxides. It orders only 24 of 35 clear pairs of films rightly, and wrongly makes nitride faster than silica in dilute HF, and Ge slower than Si in H₂O₂.", "The etchant's parts start together, and the cost of bringing them together from a dilute bath is left out."], "members": [{"member": "Si(OH)₃–SiH₃", "note": "Associative. Its zero leaves out the coming together of F⁻ and NH₄⁺ from a dilute bath, whose free energy is −6 kJ/mol by ωB97M-V at 1 mol/L, from three waters round each.", "ωB97M-V": 63.6, "PBE0-D3(BJ)": 66.2, "r²SCAN-D4": 65.4, "LC-ωPBE-D3(BJ)": 88.1, "CCSD(T)": 73.1, "ωB97M-V in C-PCM": 54.0}, {"member": "Si(OH)₃–GeH₃", "note": "Associative. Its zero leaves out the coming together of F⁻ and NH₄⁺ from a dilute bath, whose free energy is −6 kJ/mol by ωB97M-V at 1 mol/L, from three waters round each.", "ωB97M-V": 44.1, "PBE0-D3(BJ)": 47.6, "r²SCAN-D4": 44.2, "LC-ωPBE-D3(BJ)": 68.1, "ωB97M-V in C-PCM": 40.1}, {"member": "Ge(OH)₃–SiH₃", "note": "Associative. Its zero leaves out the coming together of F⁻ and NH₄⁺ from a dilute bath, whose free energy is −6 kJ/mol by ωB97M-V at 1 mol/L, from three waters round each.", "ωB97M-V": 160.9, "PBE0-D3(BJ)": 156.7, "r²SCAN-D4": 156.6, "LC-ωPBE-D3(BJ)": 178.3, "ωB97M-V in C-PCM": 146.1}, {"member": "Ge(OH)₃–GeH₃", "note": "Associative. Its zero leaves out the coming together of F⁻ and NH₄⁺ from a dilute bath, whose free energy is −6 kJ/mol by ωB97M-V at 1 mol/L, from three waters round each.", "ωB97M-V": 145.6, "PBE0-D3(BJ)": 136.8, "r²SCAN-D4": 131.4, "LC-ωPBE-D3(BJ)": 160.4, "ωB97M-V in C-PCM": 127.5}], "agreement": {"margin": 4.0, "all methods": {"on_each_member's_sign": {"agree": 4, "disagree": 0}, "on_each_pair's_order": {"agree": 6, "disagree": 0}}, "PBE0-D3(BJ) against ωB97M-V": {"on_each_member's_sign": {"agree": 4, "disagree": 0}, "on_each_pair's_order": {"agree": 6, "disagree": 0}, "mean_difference": -1.72, "mean_absolute_difference_as_percent_of_the_mean_size": 4.6, "mean_absolute_difference_in_changes_between_members_as_percent_of_their_mean_size": 10.1}, "r²SCAN-D4 against ωB97M-V": {"on_each_member's_sign": {"agree": 4, "disagree": 0}, "on_each_pair's_order": {"agree": 6, "disagree": 0}, "mean_difference": -4.15, "mean_absolute_difference_as_percent_of_the_mean_size": 4.9, "mean_absolute_difference_in_changes_between_members_as_percent_of_their_mean_size": 12.1}, "LC-ωPBE-D3(BJ) against ωB97M-V": {"on_each_member's_sign": {"agree": 4, "disagree": 0}, "on_each_pair's_order": {"agree": 6, "disagree": 0}, "mean_difference": 20.2, "mean_absolute_difference_as_percent_of_the_mean_size": 19.5, "mean_absolute_difference_in_changes_between_members_as_percent_of_their_mean_size": 8.3}, "ωB97M-V in C-PCM against ωB97M-V": {"on_each_member's_sign": {"agree": 4, "disagree": 0}, "on_each_pair's_order": {"agree": 6, "disagree": 0}, "mean_difference": -11.6, "mean_absolute_difference_as_percent_of_the_mean_size": 11.2, "mean_absolute_difference_in_changes_between_members_as_percent_of_their_mean_size": 11.0}}}, {"quantity": "the path's highest free energy above the separate reactants at 25 °C, in kJ/mol", "methods_and_checks": ["Each cluster is a free molecule, whose name gives the bond that breaks after a dash, or as atoms 1 and 2 of its SMILES, and one step's rate isn't a film's etch rate. The functionals' values are def2-TZVPD single points by PySCF 2.15.1, in SMD water unless another continuum is named, on B3LYP-D4's structures, which a learned potential proposed, and with B3LYP-D4's vibrations. Any CCSD(T) is Psi4 1.11's DLPNO, with MP2's correction to the basis limit and ωB97M-V's solvation. The separate reactants are the cluster alone, and the etchant with its waters, each at 1 mol/L but for water, which is pure. Every method's barrier is along the path whose top is the lowest found by ωB97M-V, though it may start from a minimum beside that path, and every method's highest free energy is on that same path, which needn't be the lowest by the other methods. These calculations missed their check against measurements. ωB97M-V's barriers are 13 kJ/mol (17%) off on average for molecules in water, and order 49 of 53 clearly different pairs rightly, but its differences are about as far off as the measured ones are large. Against films' etch rates it's 27 kJ/mol (30%) off for Si, Ge and their compounds, and 44 (54%) too low for metals' oxides. It orders only 24 of 35 clear pairs of films rightly, and wrongly makes nitride faster than silica in dilute HF, and Ge slower than Si in H₂O₂.", "The etchant's parts start together, and the cost of bringing them together from a dilute bath is left out."], "members": [{"member": "Si(OH)₃–SiH₃", "ωB97M-V": 63.6, "PBE0-D3(BJ)": 66.2, "r²SCAN-D4": 65.4, "LC-ωPBE-D3(BJ)": 88.1, "CCSD(T)": 73.1, "ωB97M-V in C-PCM": 54.0}, {"member": "Si(OH)₃–GeH₃", "ωB97M-V": 44.1, "PBE0-D3(BJ)": 47.6, "r²SCAN-D4": 44.2, "LC-ωPBE-D3(BJ)": 68.1, "ωB97M-V in C-PCM": 40.1}, {"member": "Ge(OH)₃–SiH₃", "ωB97M-V": 160.9, "PBE0-D3(BJ)": 156.7, "r²SCAN-D4": 156.6, "LC-ωPBE-D3(BJ)": 178.3, "ωB97M-V in C-PCM": 146.1}, {"member": "Ge(OH)₃–GeH₃", "ωB97M-V": 145.6, "PBE0-D3(BJ)": 136.8, "r²SCAN-D4": 131.4, "LC-ωPBE-D3(BJ)": 160.4, "ωB97M-V in C-PCM": 127.5}], "agreement": {"margin": 4.0, "all methods": {"on_each_member's_sign": {"agree": 4, "disagree": 0}, "on_each_pair's_order": {"agree": 6, "disagree": 0}}, "PBE0-D3(BJ) against ωB97M-V": {"on_each_member's_sign": {"agree": 4, "disagree": 0}, "on_each_pair's_order": {"agree": 6, "disagree": 0}, "mean_difference": -1.72, "mean_absolute_difference_as_percent_of_the_mean_size": 4.6, "mean_absolute_difference_in_changes_between_members_as_percent_of_their_mean_size": 10.1}, "r²SCAN-D4 against ωB97M-V": {"on_each_member's_sign": {"agree": 4, "disagree": 0}, "on_each_pair's_order": {"agree": 6, "disagree": 0}, "mean_difference": -4.15, "mean_absolute_difference_as_percent_of_the_mean_size": 4.9, "mean_absolute_difference_in_changes_between_members_as_percent_of_their_mean_size": 12.1}, "LC-ωPBE-D3(BJ) against ωB97M-V": {"on_each_member's_sign": {"agree": 4, "disagree": 0}, "on_each_pair's_order": {"agree": 6, "disagree": 0}, "mean_difference": 20.2, "mean_absolute_difference_as_percent_of_the_mean_size": 19.5, "mean_absolute_difference_in_changes_between_members_as_percent_of_their_mean_size": 8.3}, "ωB97M-V in C-PCM against ωB97M-V": {"on_each_member's_sign": {"agree": 4, "disagree": 0}, "on_each_pair's_order": {"agree": 6, "disagree": 0}, "mean_difference": -11.6, "mean_absolute_difference_as_percent_of_the_mean_size": 11.2, "mean_absolute_difference_in_changes_between_members_as_percent_of_their_mean_size": 11.0}}}]}